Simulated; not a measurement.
{"property": "how strain changes a point defect's energies", "host": "In0.5Ga0.5As ordered in (001) planes", "formula": "InGaAs2", "defect": "Si on a site of In paired with an interstitial H", "symbol": "Si_In–H_i", "method": "Plane-wave PAW DFT, in a supercell of 256 sites with one k-point away from Γ, Gaussian smearing of 0.01 eV and no symmetry, at 0 K and without vibrations, dispersion or spin–orbit coupling. Each charge starts from its own lowest site, structure and spin, which a search of many sites, rebonded shapes and random moves had found in r²SCAN and HSE06, without strain and with an older build. HSE06 relaxed the atoms to 0.005 eV/Å without strain, and to 0.01 at each strain of the series. DD-r²SCAN and r²SCAN each moved the atoms again, without strain. Each method has its own lattice and elastic constants, and its cutoff's middle is 510 eV in HSE06, 570 eV in DD-r²SCAN and 570 eV in r²SCAN. DD-r²SCAN is a dielectric-dependent global hybrid on r²SCAN, whose 8.0% of exact exchange is the inverse of r²SCAN's optical permittivity. Each relaxed cell was searched for lower electronic states. A strained one starts from the unstrained structure and magnetic order, so another form may come lower under strain. Dipoles come from the stress less the perfect supercell's, averaged over the defect's own symmetry. Charged formation energies have Kumagai and Oba's correction, with r²SCAN's static permittivity and its slope in the strain. Their dipoles take the band edge's own slope, in place of the program's estimated offset.", "known_error": "Against measurements, and as a share of their mean size, HSE06 missed the volumes of 12 dopants in Si, Ge, GaAs and diamond by 20% on average, the pressure shifts of 16 levels in Si, Ge, GaAs and InP by 19%, and the traceless dipoles of 6 defects in Si and diamond by 26%, with every clear sign right. Most of those levels' shifts are largely the band's own. No other host was checked, and so no oxide or nitride.", "definitions": "Strain and stress are positive in tension. The conventional cell's a lies along x and its b in the plane of x and y, and tensors are listed as xx, yy, zz, yz, xz and xy. The elastic dipole is minus the formation energy's slope in the strain, with the atoms' chemical potentials fixed. The relaxation volume is that energy's slope in the pressure, where 1 Å³ is 6.24 meV/GPa. It's the crystal's change of volume at a fixed number of sites. An atom's listed neighbours are only its nearest, and may leave out bonds that are over about a tenth longer. This ordered cell's [1 0 0] is zinc blende's [1 1 0]. A charged defect's values depend on where its electrons go, and have the Fermi level tied to the valence band's top unless they name the conduction band. Where a strain splits either edge, dipoles and slopes take its mean, while the series takes the highest valence state and the lowest conduction one. Under biaxial strain the crystal is a film on the named plane with a free face, and under uniaxial stress a bar along the named direction with free sides, both by linear elasticity. Slopes are for the printed orientation under each equivalent plane or direction. The series takes at each sign the one that lowers the energy most, as if the defect could turn. Each charge is oriented and turned by itself, so the difference of two charges' printed slopes needn't be a level's. The values hold only for the printed form and its copies under the host's symmetry. Any form on an unlike site or along an unlike bond wasn't strained, though it can lie close in energy and have slopes of the other sign.", "notes": ["In HSE06's lowest form at the charge +2, the H that has 1 As at 1.53 Å also has 1 Ga at 2.14 Å, at the bond's other end.", "At the charge +2: In the search this pair lay above its separated parts at every Fermi level, so it isn't bound, and would last only while they can't move."], "host_crystal": {"space_group": "P-4m2", "a_b_c_Å": {"HSE06": [4.16, 4.16, 5.926], "DD-r²SCAN": [4.145, 4.145, 5.91], "r²SCAN": [4.153, 4.153, 5.922]}, "volume_per_atom_Å3": {"HSE06": 25.64, "DD-r²SCAN": 25.38, "r²SCAN": 25.54}, "bulk_modulus_GPa": {"HSE06": 64, "DD-r²SCAN": 66, "r²SCAN": 64}, "elastic_constants_in_HSE06_GPa": {"C11": 119, "C12": 24, "C13": 47, "C33": 100, "C44": 47, "C66": 25}, "band_gap_eV": {"HSE06": 0.61, "DD-r²SCAN": 0.67, "r²SCAN": 0.3}, "gap_under_pressure_meV_per_GPa": {"HSE06": 103.5, "DD-r²SCAN": 99.6, "r²SCAN": 96.0}, "dipole_to_add_per_unit_charge_for_the_conduction_band_in_HSE06_eV": [5.8, 5.8, 8.3, 0.0, 0.0, 0.0]}, "states": [{"charge": 2, "net_spin_μB": 0, "structure_in_HSE06": {"point_group_within_0.04_Å": "1", "in_words": "One Si has 4 As at 2.38 to 2.41 Å, and lies 0.16 Å from a site of In, which in the perfect crystal has 4 neighbours at a mean 2.62 Å. One H lies between the sites, with 1 As at 1.53 Å. The host's other largest moves are Ga by 0.61 Å and As by 0.56 Å.", "nearest_atoms_Å": ["Si 0.48 -0.90 -1.10", "H -0.48 0.90 1.10", "As 0.76 1.09 0.22", "Ga -2.20 1.30 2.29", "As 2.39 -0.85 -2.53", "As -1.51 -0.81 -2.47", "As 0.41 -2.73 0.45"]}, "Bader_charges_and_volumes_in_HSE06": "Si +1.17 e and 15.2 Å³; H -0.29 e and 8.3 Å³; the perfect host's As -0.83 e and 31.3 Å³; the perfect host's Ga +0.82 e and 17.1 Å³; the perfect host's In +0.84 e and 22.8 Å³", "elastic_dipole_eV": {"HSE06": [5.4, 1.9, -3.3, 1.1, -2.0, -0.9], "DD-r²SCAN": [5.3, 1.8, -3.4, 1.0, -2.0, -0.9], "r²SCAN": [5.2, 2.0, -3.2, 0.9, -1.9, -0.8]}, "relaxation_volume_Å3": {"HSE06": 3.6, "DD-r²SCAN": 3.3, "r²SCAN": 3.7}, "relaxation_volume_with_the_Fermi_level_at_the_conduction_band_Å3": {"HSE06": 36.7, "DD-r²SCAN": 35.2, "r²SCAN": 34.4}, "slopes_of_the_formation_energy": {"meV_per_%_of_biaxial_strain": {"(0 0 1)": {"HSE06": -104, "DD-r²SCAN": -104, "r²SCAN": -102}}, "meV_per_%_of_strain_under_uniaxial_stress": {"[1 0 0]": {"HSE06": -69, "DD-r²SCAN": -69, "r²SCAN": -67}, "[0 1 0]": {"HSE06": -33, "DD-r²SCAN": -34, "r²SCAN": -34}}}}, {"charge": 0, "net_spin_μB": 0, "structure_in_HSE06": {"point_group_within_0.04_Å": "m", "in_words": "One Si has 1 H at 1.52 Å and 3 As at 2.39 to 2.42 Å, and lies 0.72 Å from a site of In, which in the perfect crystal has 4 neighbours at a mean 2.62 Å. One H lies between the sites, with 1 Si at 1.52 Å. The host's other largest moves are As by 0.39 Å.", "nearest_atoms_Å": ["Si 0.00 0.64 0.42", "H 0.00 -0.64 -0.42", "As -2.02 1.24 -0.70", "As 2.02 1.24 -0.70", "As 0.00 -0.78 2.38", "As 0.00 2.98 2.21"]}, "Bader_charges_and_volumes_in_HSE06": "Si +1.57 e and 12.6 Å³; H -0.71 e and 7.9 Å³", "elastic_dipole_eV": {"HSE06": [-5.2, -4.2, -5.2, 0.1, 0.0, 0.0], "DD-r²SCAN": [-5.1, -4.3, -5.1, -0.1, 0.0, 0.0], "r²SCAN": [-5.0, -4.2, -5.0, -0.1, 0.0, 0.0]}, "relaxation_volume_Å3": {"HSE06": -12.2, "DD-r²SCAN": -11.7, "r²SCAN": -11.8}, "slopes_of_the_formation_energy": {"meV_per_%_of_biaxial_strain": {"(0 0 1)": {"HSE06": 46, "DD-r²SCAN": 45, "r²SCAN": 44}}, "meV_per_%_of_strain_under_uniaxial_stress": {"[1 0 0]": {"HSE06": 28, "DD-r²SCAN": 26, "r²SCAN": 26}, "[0 1 0]": {"HSE06": 18, "DD-r²SCAN": 18, "r²SCAN": 18}}}}], "levels": [{"transition": "(+2/0)", "above_the_valence_band_eV": {"HSE06": 0.35, "DD-r²SCAN": 0.29, "r²SCAN": 0.12}, "growth_of_its_distance_from_the_valence_band_meV_per_GPa": {"HSE06": -49, "DD-r²SCAN": -47, "r²SCAN": -48}, "growth_of_its_distance_from_the_conduction_band_meV_per_GPa": {"HSE06": 153, "DD-r²SCAN": 146, "r²SCAN": 144}}], "agreement_of_the_methods": "Each of the defect's volumes and slopes has 3 methods. Of the 11 that aren't close to zero, they agree on every sign, and their range is a median 4% of the largest size. They agree on the order of the charges' volumes.", "series_in_HSE06": {"hydrostatic_pressure": {"volume_change_%": [-1.5, 0.0, 1.5], "pressure_GPa": [1.0, 0.0, -0.92], "band_gap_eV": [0.708, 0.608, 0.509], "charge_+2": {"change_in_formation_energy_meV": [20, 0, -21], "the_same_at_the_conduction_band_meV": [220, 0, -220], "mean_distance_from_Si_to_its_4_nearest_As_Å": [2.39, 2.401, 2.411], "mean_distance_from_H_to_its_1_nearest_As_Å": [1.531, 1.531, 1.532]}, "charge_0": {"change_in_formation_energy_meV": [-77, 0, 70], "mean_distance_from_Si_to_its_1_nearest_H_Å": [1.528, 1.525, 1.522], "mean_distance_from_H_to_its_1_nearest_Si_Å": [1.528, 1.525, 1.522]}, "(+2/0)_above_the_valence_band_eV": [0.3, 0.348, 0.394]}, "biaxial_strain_on_(0 0 1)": {"strain_%": [-2.0, -1.0, 0.0, 1.0, 2.0], "stress_GPa": [-2.12, -1.02, 0.0, 0.96, 1.85], "volume_change_per_unit_strain": 1.05, "band_gap_eV": [0.675, 0.645, 0.608, 0.566, 0.484], "rise_of_the_valence_top_beyond_its_mean_slope_meV": [5, 0, 0, 3, 44], "what_spin–orbit_coupling_would_add_to_that_rise_meV": [0, 0, 0, 0, -11], "charge_+2": {"change_in_formation_energy_meV": [208, 102, 0, -101, -128], "the_same_at_the_conduction_band_meV": [341, 176, 0, -185, -376], "mean_distance_from_Si_to_its_4_nearest_As_Å": [2.387, 2.394, 2.401, 2.408, 2.414], "mean_distance_from_H_to_its_1_nearest_As_Å": [1.531, 1.531, 1.531, 1.531, 1.531]}, "charge_0": {"change_in_formation_energy_meV": [-94, -46, 0, 46, 91], "mean_distance_from_Si_to_its_1_nearest_H_Å": [1.527, 1.526, 1.525, 1.523, 1.522], "mean_distance_from_H_to_its_1_nearest_Si_Å": [1.527, 1.526, 1.525, 1.523, 1.522]}, "(+2/0)_above_the_valence_band_eV": [0.198, 0.274, 0.348, 0.422, 0.458]}, "uniaxial_stress_along_[1 0 0]_unless_another_is_named": {"strain_%": [-1.0, 0.0, 1.0], "stress_GPa": [-0.99, 0.0, 0.95], "volume_change_per_unit_strain": 0.52, "band_gap_eV": [0.587, 0.608, 0.552], "rise_of_the_valence_top_beyond_its_mean_slope_meV": [39, 0, 37], "what_spin–orbit_coupling_would_add_to_that_rise_meV": [-29, 0, -25], "charge_+2": {"direction": ["[0 1 0]", null, "[1 0 0]"], "change_in_formation_energy_meV": [110, 0, 2], "the_same_at_the_conduction_band_meV": [68, 0, -110], "mean_distance_from_Si_to_its_4_nearest_As_Å": [2.398, 2.401, 2.404], "mean_distance_from_H_to_its_1_nearest_As_Å": [1.531, 1.531, 1.531]}, "charge_0": {"direction": ["[1 0 0]", null, "[0 1 0]"], "change_in_formation_energy_meV": [-28, 0, 16], "mean_distance_from_Si_to_its_1_nearest_H_Å": [1.523, 1.525, 1.522], "mean_distance_from_H_to_its_1_nearest_Si_Å": [1.523, 1.525, 1.522]}, "(+2/0)_above_the_valence_band_eV": [0.279, 0.348, 0.355]}}, "run_times": ["HSE06 relaxation and search for lower states of the perfect supercell, in the DFT code (256 atoms): 148 s on one H200.", "HSE06 relaxation and search for lower states, in the DFT code, 2 runs (257 atoms): 157 to 164 s each on one H200.", "HSE06 relaxations and searches for lower states under strain of the perfect supercell, in the DFT code, 4 runs (256 atoms): 276 to 542 s each on one H200.", "HSE06 relaxations and searches for lower states under strain, in the DFT code, 2 runs (257 atoms): 1,177 to 1,267 s each on one H200.", "DD-r²SCAN relaxation and search for lower states of the perfect supercell, in the DFT code (256 atoms): 181 s on one H200.", "DD-r²SCAN relaxation and search for lower states, in the DFT code, 2 runs (257 atoms): 202 to 204 s each on one H200.", "r²SCAN relaxation and search for lower states of the perfect supercell, in the DFT code (256 atoms): 407 s on 32 vCPUs (AMD EPYC).", "r²SCAN relaxation and search for lower states, in the DFT code, 2 runs (257 atoms): 503 to 1,151 s each on 32 vCPUs (AMD EPYC, Intel Xeon)."]}